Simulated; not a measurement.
{"series": "Adsorption of the radicals CH3, NH2, OH and F on bare tetragonal SrTiO₃(001), SrO-ended", "what_changes": "the element", "about": "These values are gathered from the members' own records, and the series may have further members that aren't given here. A pair of members is compared in the methods that have both. The methods disagree on it if two put it in opposite orders, each by more than any stated margin, and it's otherwise too close to tell if one is within that margin. Signs are counted likewise. A percentage is null where the mean size is within the margin. Agreement between methods doesn't show that they're right.", "quantities": [{"quantity": "adsorption energy, in eV", "methods_and_checks": ["Plane-wave PAW DFT, with one adsorbate in a periodic slab's cell. A learned potential proposed the poses, r²SCAN+rVV10 relaxed the best, and the other functionals took its lowest structure, which they relaxed again on metals and left as it was elsewhere, so another form may be lower in them. Each value is for the lowest structure found in which the adsorbate stays whole, counted from the clean slab and the free adsorbate, and is negative for binding. A member that reacted in every start, or in effect in its lowest structure, is missing. Reactions weren't searched for and no barrier was calculated, so a member with no remark on a lower product may be only metastable too. Members can also differ in their cell, as each one's coverage shows, and unlike surfaces in their slab's thickness and in how fully they're ended."], "members": [{"member": "NH2", "note": "0.8 per nm²; N bonded to the surface's Sr at 2.61 Å; its class is unchecked against measurements", "r²SCAN+rVV10": -0.71, "rev-vdW-DF2": -0.83, "RPBE-D3": -0.8, "HSE06-D3": -0.62, "ωB97M-V": -0.5}, {"member": "OH", "note": "0.8 per nm²; O bonded to the surface's Sr at 2.52 Å; its class is unchecked against measurements", "r²SCAN+rVV10": -1.83, "rev-vdW-DF2": -1.98, "RPBE-D3": -1.86, "HSE06-D3": -1.62, "ωB97M-V": -1.55}, {"member": "F", "note": "0.8 per nm²; F bonded to the surface's Sr at 2.38 Å; its class is unchecked against measurements", "r²SCAN+rVV10": -3.26, "rev-vdW-DF2": -3.4, "RPBE-D3": -3.25, "HSE06-D3": -2.98, "ωB97M-V": -2.96}], "agreement": {"margin": 0.05, "all methods": {"on_each_member's_sign": {"agree": 3, "disagree": 0}, "on_each_pair's_order": {"agree": 3, "disagree": 0}}, "rev-vdW-DF2 against r²SCAN+rVV10": {"on_each_member's_sign": {"agree": 3, "disagree": 0}, "on_each_pair's_order": {"agree": 3, "disagree": 0}, "mean_difference": -0.137, "mean_absolute_difference_as_percent_of_the_mean_size": 7.1, "mean_absolute_difference_in_changes_between_members_as_percent_of_their_mean_size": 1.2}, "RPBE-D3 against r²SCAN+rVV10": {"on_each_member's_sign": {"agree": 3, "disagree": 0}, "on_each_pair's_order": {"agree": 3, "disagree": 0}, "mean_difference": -0.0367, "mean_absolute_difference_as_percent_of_the_mean_size": 2.2, "mean_absolute_difference_in_changes_between_members_as_percent_of_their_mean_size": 3.9}, "HSE06-D3 against r²SCAN+rVV10": {"on_each_member's_sign": {"agree": 3, "disagree": 0}, "on_each_pair's_order": {"agree": 3, "disagree": 0}, "mean_difference": 0.193, "mean_absolute_difference_as_percent_of_the_mean_size": 10.0, "mean_absolute_difference_in_changes_between_members_as_percent_of_their_mean_size": 7.5}, "ωB97M-V against r²SCAN+rVV10": {"on_each_member's_sign": {"agree": 3, "disagree": 0}, "on_each_pair's_order": {"agree": 3, "disagree": 0}, "mean_difference": 0.263, "mean_absolute_difference_as_percent_of_the_mean_size": 13.6, "mean_absolute_difference_in_changes_between_members_as_percent_of_their_mean_size": 3.5}}}]}